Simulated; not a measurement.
{"formula": "Y8MnIn3", "space_group": "P6_3mc", "property": "orbital make-up of the electronic states", "method": {"name": "r²SCAN, with Löwdin's projections of the states", "program": "our DFT code", "known_error": "In our tests on 61 crystals, our DFT code and VASP agreed within 0.05 eV on a centre and 1 point on a share nine times in ten, but another choice of orbitals often changes a share by 10 to 60% of itself, and typically moves a centre by 0.1 eV, or by 0.3 for an early metal's d and 0.7 for a metal's p."}, "notes": ["Our DFT code projects the states on free atoms' orbitals, made orthogonal by Löwdin's method, and our own script averages over energy, so counts and shares are approximate.", "A shell's centre is the mean energy of the middle 80% of its filled states, over all its element's atoms, and its marks are the means around their 10% and 90% points. Its count includes its share of the bonds, so a formally empty shell has one too.", "Energies are from the Fermi level, and states are counted down to −12 eV, or −17 for Y 4d, In 5s and In 5p. A shell may have gaps between its marks, so its centre is a mean and needn't be a level. Weight in a distant band can pull a mark far out, and the centre too.", "Densities of states are of both spins, and are converged to about 5%, except beside narrow peaks and in dips. Those at the Fermi level are averaged over about 0.1 eV, so beside a steep edge they take in its tail.", "The rest of the states lies in shells that aren't named, such as most elements' outer s, or in no orbital, as between the atoms. Most metals' empty p shells aren't projected on, so their neighbours' counts and shares take in part of that weight.", "The d shell of Y is wide enough to take in part of the neighbours' states, so its weight in the filled states and at the Fermi level can be too high.", "These states are calculated without spin–orbit coupling, which would split In 5p.", "The remaining notes are on the crystal's structure and ground state.", "r²SCAN can give a metal moments that are too large, or that the real one lacks, and can choose the wrong order."], "structure": {"cell": {"a": 10.604, "c": 6.952}, "sites": [["Y", "2a", 0, 0, 0], ["Y", "2b", "1/3", "2/3", 0.128], ["Y", "6c", 0.1699, 0.8301, 0.7731], ["Y", "6c", 0.4733, 0.5267, 0.4865], ["Mn", "2b", "1/3", "2/3", 0.7047], ["In", "6c", 0.165, 0.835, 0.2448]], "relaxed_in": "r²SCAN", "starting_structure": "a guess, made by putting other elements into another crystal's structure, and relaxing or resizing it with learned potentials"}, "values": {"filled_shells": {"Y 4d": {"electrons_per_atom": 2.0, "centre_eV": -1.42, "lower_mark_eV": -4.0, "upper_mark_eV": -0.4}, "Mn 3d": {"electrons_per_atom": 5.4, "centre_eV": -3.33, "lower_mark_eV": -3.6, "upper_mark_eV": -1.4}, "In 5s": {"electrons_per_atom": 1.2, "centre_eV": -5.81, "lower_mark_eV": -6.5, "upper_mark_eV": -4.1}, "In 5p": {"electrons_per_atom": 2.6, "centre_eV": -1.74, "lower_mark_eV": -3.2, "upper_mark_eV": -0.7}}, "states_at_the_fermi_level_per_eV_per_atom": 0.48, "mean_states_per_eV_per_atom_in_ranges_from_the_fermi_level": {"−1.5 to 0 eV": 0.87, "−0.3 to 0 eV": 0.39, "0 to 0.3 eV": 0.8, "0 to 1.5 eV": 1.03}, "shares_at_the_fermi_level_percent": {"Y 4d": 70, "Mn 3d": 11, "In 5p": 8, "the rest": 10}, "states_at_the_fermi_level_per_eV_per_atom_of_its_element": {"Y 4d": 0.51, "Mn 3d": 0.61, "In 5s": 0.008, "In 5p": 0.16}}, "ground_state": {"method": "r²SCAN", "program": "our DFT code", "energy_above_hull_meV_per_atom": 1, "magnetic_order": "ferromagnetic"}, "notes_on_the_results": {"notes": ["Within 1.5 eV of the Fermi level the density of states, per eV and atom and averaged over about 0.1 eV, is highest (1.29) at the upper end of that range. Within 1.5 eV of the Fermi level it is lowest (0.36) at −0.15 eV."]}, "run_times": {"this_property": ["Our DFT code, r²SCAN single point with density of states (24 atoms, 80 k-points, 490-point k-mesh for the density of states, spin-polarised): 7.4 min on 16 vCPUs (Intel Xeon)."]}}